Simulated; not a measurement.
{"subject": "Diffusion of Ti in place of Si, with one Si vacancy, along the (211) twin boundary of MoSi2 (C11b)", "series": ["Vacancies, alone or with a guest, diffusing along the (211) twin boundary of MoSi2 (C11b), in which the moving element changes", "Diffusion of Ti in place of Si, with one Si vacancy, along grain boundaries of MoSi2 (C11b), in which the boundary changes"], "method": "Plane-wave PAW r²SCAN, at a cutoff of 450 eV, with no spin–orbit coupling, zero-point energy, tunnelling or entropy. The periodic cell has 162 sites and one defect, 8.4 Å from its images. Its size is fixed, as are the atoms at its second boundary, 12.9 Å away. The perfect crystal's cell has 81 sites, and meshes that are about as dense. The perfect crystal's lowest form was also relaxed in r²SCAN in a cell of 432 sites. That changes its lowest energy by -0.54 eV in r²SCAN, -0.45 eV in PBEsol and -0.45 eV in RPBE, and the segregation energies count from there. The perfect crystal's barriers are still the smaller cell's. A learned potential proposed the defect's forms and the hops between them, some of several atoms at once, within about 4.5 Å of the boundary. An optimiser of ours then relaxed on r²SCAN's forces the forms that might be lowest, and the forms and saddles of the lowest routes, aiming at 0.03 eV/Å, on 4 k-points and with a Gaussian smearing of 0.25 eV. Those runs had no spin. It passed by those of the host's hops that the potential, corrected by the case's DFT results, put about 0.3 eV or more under their route's top. For some lesser hop it found only a path that stays under the route's top, and no saddle. Hops in which atoms pass from site to site in a ring round the cell, or that take an antisite about half its width from the rest of the defect, were left out. Each relaxed hop was traced from end to end, in steps that move no atom by more than about 1 Å, so a short one may have no points but its ends and its top. No frequencies were calculated. Each energy is a single point on 27 k-points, with a search for lower electronic states, extrapolated from a smearing of 0.15 eV. There the program solves a few k-points and interpolates to the rest, and the search's trials take a coarser mesh. The other methods are such single points on r²SCAN's deciding structures, on 27 k-points, scaled to their own volume of MoSi2: PBEsol (330 eV, lengths × 0.9978) and RPBE (330 eV, lengths × 1.0101). Lengths, charges and moments are r²SCAN's. A route is a chain of hops that carries Ti on without end, at least partly along the named direction, and its migration barrier is its highest point over that defect's lowest form. A guest and its vacancy or extra atom travel together, within about half the cell's width, so routes on which they part are left out. Of the host's atoms only Si was sent from site to site, so forms and routes with antisites weren't sought, though any that turned up count. They could raise or lower the barrier. Each migration barrier counts from the lowest state in its own cell, so where the boundary binds the mover it can have a higher one than the crystal and still carry more.", "known_errors": "In random cases without a gap, a second search, twice as hard and on another potential, changed the easiest direction's value by 0.03 eV on average (2% of the mean value), and by over 0.1 eV in 4 of 32, and the other direction's by 0.02 eV on average (1% of the mean value), and by over 0.1 eV in 3 of 32. In tests, mostly of metals' grain boundaries, a new search in a cell of about twice the area changed the easiest direction's value by 0.15 eV on average (8% of the mean value), and by over 0.1 eV in 7 of 12, and the other direction's by 0.13 eV on average (6% of the mean value), and by over 0.1 eV in 3 of 11. One ordered boundary or interface at 0 K isn't a real one, which is more disordered and has many routes. In MoSi2 and WSi2 a defect's energy can converge slowly with the cell's size. So a weak binding's sign may differ at a lower coverage. ", "lab_check": "Too few measurements could be compared to pass or fail our migration barriers in conducting compounds. The mean error of r²SCAN was 1.56 eV for 3 loosely measured activation energies of guests in films of TiN (205% of their size, with all of ours too high). Such measurements disagree widely, and a film may have open gaps between its grains.", "clean_boundary": {"method": "r²SCAN", "crystal": "C11b", "disorientation_deg": 42.11, "energy_J_m2": 1.551, "excess_volume_A": 0.22, "work_of_separation_J_m2": 3.24, "roomiest_hole_radius_A": 2.23, "roomiest_hole_radius_in_the_bulk_A": 1.73, "repeat_in_coincidence_cells": 1, "found_by": "A search of 886 trials on interatomic potentials, ranked by the learned PET-MAD, varied the grains' slide, the boundary's number of atoms and its repeat, at the crystal's composition. r²SCAN relaxed the lowest candidates, and this is the lowest of those that ended soundly, or the simplest that ties with it."}, "in_the_perfect_crystal": [{"defect": "Ti in place of Si, with one Si vacancy", "searched": {"PET-MAD": {"starts": 42, "forms": 11, "paths": 26}, "r²SCAN": {"forms": 2, "paths": 2, "further_tops_looked_at": 1}}, "forms": [{"form": "A", "Ti": {"neighbours_A": {"Mo": [2.48, 2.57, 2.81, 2.81, 3.22], "Si": [2.59, 2.59, 2.75, 2.75, 2.82, 2.96]}, "next_atom_beyond_those_A": 3.61, "Voronoi_volume_A3": 16.1, "from_the_nearest_Si_site_A": 0.62, "Bader_charge_e": 1.31}, "emptiest_Si_site_before_it_was_emptied": {"neighbours_A": {"Si": [2.58, 2.63, 2.63, 2.63, 2.63, 3.2, 3.2, 3.2, 3.2], "Mo": [2.6, 2.6, 2.6, 2.6, 2.62]}, "next_atom_beyond_those_A": 4.11, "Voronoi_volume_A3": 13.4}, "nearest_atom_to_that_site_now_A": 2.01, "Ti_to_that_A": 2.01, "over_the_lowest_form_eV": {"r²SCAN": 0.0}}, {"form": "B", "Ti": {"neighbours_A": {"Si": [2.62, 2.62, 2.62, 2.67, 2.67, 3.17, 3.17, 3.28], "Mo": [2.63, 2.65, 2.65, 2.69, 2.69]}, "next_atom_beyond_those_A": 4.04, "Voronoi_volume_A3": 14.1, "from_the_nearest_Si_site_A": 0.06, "Bader_charge_e": 1.27}, "emptiest_Si_site_before_it_was_emptied": {"neighbours_A": {"Si": [2.58, 2.63, 2.63, 2.63, 2.63, 3.2, 3.2, 3.2, 3.2], "Mo": [2.6, 2.6, 2.6, 2.6, 2.62]}, "next_atom_beyond_those_A": 4.11, "Voronoi_volume_A3": 13.4}, "nearest_atom_to_that_site_now_A": 2.48, "Ti_to_that_A": 3.16, "over_the_lowest_form_eV": {"r²SCAN": 0.77}}], "main_hops": [{"hop": 1, "between_forms": ["A", "A"], "atoms_that_move_A": [["Ti", 1.4]], "Ti_at_the_top": {"neighbours_A": {"Mo": [2.46, 2.46], "Si": [2.6, 2.61, 2.61, 2.61]}, "next_atom_beyond_those_A": 3.2, "Voronoi_volume_A3": 16.7, "Bader_charge_e": 1.3}, "top_over_its_two_ends_eV": {"r²SCAN": [0.23, 0.23]}, "top_over_the_lowest_form_eV": {"r²SCAN": 0.23}}, {"hop": 2, "between_forms": ["A", "B"], "atoms_that_move_A": [["Si", 2.45]], "Si_at_the_top": {"neighbours_A": {"Mo": [2.37, 2.44, 2.83], "Si": [2.44, 2.52, 2.81], "Ti": [2.68]}, "next_atom_beyond_those_A": 3.13, "Voronoi_volume_A3": 16.3, "Bader_charge_e": -0.08}, "top_over_its_two_ends_eV": {"r²SCAN": [1.11, 0.34]}, "top_over_the_lowest_form_eV": {"r²SCAN": 1.11}}], "lowest_route_in_any_direction": {"hops_in_a_repeat": 10, "repeat_A": 4.53, "highest_hop": 2, "migration_barrier_eV": {"r²SCAN": 1.11, "PBEsol": 1.11, "RPBE": 1.05}}}], "at_the_boundary": [{"defect": "Ti in place of Si, with one Si vacancy", "searched": {"PET-MAD": {"starts": 169, "forms": 147, "paths": 222}, "r²SCAN": {"forms": 17, "paths": 10, "further_tops_looked_at": 1}}, "forms": [{"form": "A", "Ti": {"height_A": 0.0, "neighbours_A": {"Si": [2.58, 2.59, 2.73, 2.73, 2.76], "Mo": [2.84, 2.85, 2.93, 2.93, 2.97]}, "next_atom_beyond_those_A": 3.49, "Voronoi_volume_A3": 17.4, "from_the_nearest_Si_site_A": 1.33, "Bader_charge_e": 1.32}, "emptiest_Si_site_before_it_was_emptied": {"height_A": 1.23, "neighbours_A": {"Si": [2.45, 2.5, 2.61, 2.68, 2.73], "Mo": [2.47, 2.61, 2.61, 2.67]}, "next_atom_beyond_those_A": 3.04, "Voronoi_volume_A3": 13.9}, "nearest_atom_to_that_site_now_A": 1.33, "Ti_to_that_A": 1.33, "over_the_lowest_form_eV": {"r²SCAN": 0.0}}, {"form": "B", "Ti": {"height_A": 0.12, "neighbours_A": {"Si": [2.58, 2.6, 2.69, 2.73, 3.04, 3.23], "Mo": [2.64, 2.71, 2.75, 2.81, 3.08]}, "next_atom_beyond_those_A": 3.29, "Voronoi_volume_A3": 16.2, "from_the_nearest_Si_site_A": 0.13, "Bader_charge_e": 1.28}, "emptiest_Si_site_before_it_was_emptied": {"height_A": 1.23, "neighbours_A": {"Si": [2.45, 2.5, 2.61, 2.68, 2.73], "Mo": [2.47, 2.61, 2.61, 2.67]}, "next_atom_beyond_those_A": 3.04, "Voronoi_volume_A3": 13.9}, "nearest_atom_to_that_site_now_A": 2.22, "Ti_to_that_A": 2.64, "over_the_lowest_form_eV": {"r²SCAN": 0.48}}, {"form": "C", "Ti": {"height_A": 1.08, "neighbours_A": {"Si": [2.41, 2.65, 2.65, 2.69], "Mo": [2.62, 2.67, 2.7, 2.73]}, "next_atom_beyond_those_A": 3.11, "Voronoi_volume_A3": 16.2, "from_the_nearest_Si_site_A": 0.16, "Bader_charge_e": 1.21}, "emptiest_Si_site_before_it_was_emptied": {"height_A": 0.0, "neighbours_A": {"Si": [2.55, 2.68, 2.68, 2.73, 2.73], "Mo": [2.62, 2.62, 2.68, 2.77]}, "next_atom_beyond_those_A": 3.2, "Voronoi_volume_A3": 15.3}, "nearest_atom_to_that_site_now_A": 2.34, "Ti_to_that_A": 2.64, "over_the_lowest_form_eV": {"r²SCAN": 1.97}}, {"form": "D", "Ti": {"height_A": 2.09, "neighbours_A": {"Si": [2.53, 2.58, 2.62, 2.64, 2.64, 3.07, 3.14], "Mo": [2.6, 2.64, 2.66, 2.68, 2.82]}, "next_atom_beyond_those_A": 3.93, "Voronoi_volume_A3": 14.0, "from_the_nearest_Si_site_A": 0.14, "Bader_charge_e": 1.25}, "emptiest_Si_site_before_it_was_emptied": {"height_A": 0.0, "neighbours_A": {"Si": [2.55, 2.68, 2.68, 2.73, 2.73], "Mo": [2.62, 2.62, 2.68, 2.77]}, "next_atom_beyond_those_A": 3.2, "Voronoi_volume_A3": 15.3}, "nearest_atom_to_that_site_now_A": 2.35, "Ti_to_that_A": 3.87, "over_the_lowest_form_eV": {"r²SCAN": 1.98}}, {"form": "E", "Ti": {"height_A": 2.37, "neighbours_A": {"Mo": [2.56, 2.65, 2.77, 2.83, 2.85], "Si": [2.58, 2.63, 2.7, 2.72, 2.98, 3.09, 3.14]}, "next_atom_beyond_those_A": 3.35, "Voronoi_volume_A3": 15.6, "from_the_nearest_Si_site_A": 0.26, "Bader_charge_e": 1.29}, "emptiest_Si_site_before_it_was_emptied": {"height_A": 1.99, "neighbours_A": {"Si": [2.41, 2.57, 2.61, 2.62, 2.65], "Mo": [2.58, 2.59, 2.6, 2.64, 2.65]}, "next_atom_beyond_those_A": 3.22, "Voronoi_volume_A3": 13.3}, "nearest_atom_to_that_site_now_A": 2.13, "Ti_to_that_A": 2.39, "over_the_lowest_form_eV": {"r²SCAN": 2.09}}, {"form": "F", "Ti": {"height_A": 2.23, "neighbours_A": {"Si": [2.48, 2.51, 2.66, 2.73, 2.82], "Mo": [2.56, 2.58, 2.66, 2.84, 2.92]}, "next_atom_beyond_those_A": 3.27, "Voronoi_volume_A3": 15.4, "from_the_nearest_Si_site_A": 0.32, "Bader_charge_e": 1.24}, "emptiest_Si_site_before_it_was_emptied": {"height_A": 2.45, "neighbours_A": {"Si": [2.57, 2.59, 2.65, 2.66, 2.77, 3.07, 3.18, 3.2, 3.22], "Mo": [2.58, 2.61, 2.62, 2.62, 2.74]}, "next_atom_beyond_those_A": 4.1, "Voronoi_volume_A3": 13.9}, "nearest_atom_to_that_site_now_A": 2.42, "Ti_to_that_A": 2.42, "over_the_lowest_form_eV": {"r²SCAN": 2.42}}], "main_hops": [{"hop": 1, "between_forms": ["F", "E"], "atoms_that_move_A": [["Ti", 2.16]], "Ti_at_the_top": {"height_A": 2.35, "neighbours_A": {"Mo": [2.41, 2.52], "Si": [2.44, 2.52, 2.55]}, "next_atom_beyond_those_A": 3.02, "Voronoi_volume_A3": 17.2, "Bader_charge_e": 1.23}, "top_over_its_two_ends_eV": {"r²SCAN": [0.47, 0.79]}, "top_over_the_lowest_form_eV": {"r²SCAN": 2.89}}, {"hop": 2, "between_forms": ["F", "D"], "atoms_that_move_A": [["Si", 3.11]], "Si_at_the_top": {"height_A": 1.5, "neighbours_A": {"Si": [2.36, 2.44, 2.48], "Mo": [2.4, 2.51]}, "next_atom_beyond_those_A": 2.8, "Voronoi_volume_A3": 16.6, "Bader_charge_e": -0.12}, "top_over_its_two_ends_eV": {"r²SCAN": [0.48, 0.92]}, "top_over_the_lowest_form_eV": {"r²SCAN": 2.9}}, {"hop": 3, "between_forms": ["B", "C"], "atoms_that_move_A": [["Ti", 2.56]], "Ti_at_the_top": {"height_A": 0.8, "neighbours_A": {"Si": [2.43], "Mo": [2.44, 2.5, 2.54]}, "next_atom_beyond_those_A": 3.13, "Voronoi_volume_A3": 18.3, "Bader_charge_e": 1.13}, "top_over_its_two_ends_eV": {"r²SCAN": [2.81, 1.31]}, "top_over_the_lowest_form_eV": {"r²SCAN": 3.29}}], "lowest_route_along_[1-20]": {"hops_in_a_repeat": 16, "repeat_A": {"[1-20]": 7.16, "[21-5]": 0.0}, "highest_hop": 2, "migration_barrier_eV": {"r²SCAN": 2.9, "PBEsol": 2.98, "RPBE": 2.74}}, "lowest_route_along_[21-5]": {"hops_in_a_repeat": 10, "repeat_A": {"[1-20]": 2.15, "[21-5]": 3.97}, "highest_hop": 3, "migration_barrier_eV": {"r²SCAN": 3.29, "PBEsol": 3.18, "RPBE": 3.04}}}], "result": {"in the perfect crystal": {"migration_barrier_eV": {"r²SCAN": 1.11, "PBEsol": 1.11, "RPBE": 1.05}}, "along [1-20]": {"migration_barrier_eV": {"r²SCAN": 2.9, "PBEsol": 2.98, "RPBE": 2.74}}, "along [21-5]": {"migration_barrier_eV": {"r²SCAN": 3.29, "PBEsol": 3.18, "RPBE": 3.04}}, "segregation_energy_eV_negative_if_bound": {"r²SCAN": -2.14, "PBEsol": -2.1, "RPBE": -1.92}, "easiest_direction_less_the_perfect_crystal_eV": {"r²SCAN": 1.79, "PBEsol": 1.86, "RPBE": 1.69}, "agreement": "The methods agree on the sign. In r²SCAN, PBEsol and RPBE the migration barrier is higher along the boundary. They span 0.17 eV, or 9% of the largest.", "log10_rates": {"about": "The common logarithm of (kT/h) exp(−E/kT), per second, with that migration barrier as E. The prefactor is assumed, and entropies and correlation are left out, so it may be off by a few powers of ten. It's for a defect that is already there.", "at_100_C": {"easiest direction": {"r²SCAN": -26.3, "PBEsol": -27.4, "RPBE": -24.1, "spread": 3.3}, "perfect crystal": {"r²SCAN": -2.1, "PBEsol": -2.1, "RPBE": -1.3, "spread": 0.8}}, "at_400_C": {"easiest direction": {"r²SCAN": -8.6, "PBEsol": -9.2, "RPBE": -7.4, "spread": 1.8}, "perfect crystal": {"r²SCAN": 4.8, "PBEsol": 4.8, "RPBE": 5.3, "spread": 0.5}}}}, "structures": {"of": "Ti in place of Si, with one Si vacancy, at the boundary, relaxed in r²SCAN", "cell_A": [[9.3072, 3.9741, 0.0], [-2.8638, 7.9482, 0.0], [0.0, 0.0, 25.7905]], "boundary_at_z_A": 12.9, "symbols": "Mo Mo Mo Mo Mo Mo Mo Mo Mo Si Si Si Si Si Si Si Si Si Si Si Si Si Si Si Si Si Si Mo Mo Mo Mo Mo Mo Mo Mo Mo Mo Mo Mo Mo Mo Mo Mo Mo Mo Mo Mo Mo Mo Mo Mo Mo Mo Mo Mo Mo Mo Mo Mo Mo Mo Mo Mo Mo Mo Mo Mo Mo Mo Mo Mo Mo Si Si Si Si Si Si Si Si Si Si Si Si Si Si Si Si Si Si Si Si Si Si Si Si Si Si Si Si Si Si Si Si Si Si Si Si Si Si Si Si Si Si Si Si Si Si Si Si Si Si Si Si Si Si Si Si Si Si Si Si Si Si Si Si Si Si Si Si Si Si Si Si Si Si Si Si Si Si Si Si Si Si Si Si Si Si Si Si Ti", "lowest_form_A": [[2.23, -1.09, 0.0], [6.46, -0.9, 1.56], [6.46, -0.9, 24.23], [4.38, 2.89, 0.0], [8.61, 3.08, 1.56], [8.61, 3.08, 24.23], [6.52, 6.86, 0.0], [10.75, 7.05, 1.56], [10.75, 7.05, 24.23], [2.42, 1.41, 0.0], [4.62, 0.12, 0.0], [4.27, -2.28, 1.23], [1.44, 0.48, 1.99], [1.44, 0.48, 23.8], [4.27, -2.28, 24.56], [4.56, 5.38, 0.0], [6.77, 4.1, 0.0], [6.42, 1.69, 1.23], [3.59, 4.45, 1.99], [3.59, 4.45, 23.8], [6.42, 1.69, 24.56], [6.71, 9.36, 0.0], [8.92, 8.07, 0.0], [8.56, 5.66, 1.23], [5.74, 8.43, 1.99], [5.74, 8.43, 23.8], [8.56, 5.66, 24.56], [3.58, -0.65, 2.95], [0.72, -0.4, 4.33], [5.02, -0.13, 5.76], [2.15, 0.12, 7.15], [6.46, 0.39, 8.57], [3.59, 0.63, 9.95], [0.66, 0.85, 11.35], [5.04, 1.08, 12.9], [0.65, 0.85, 14.44], [3.59, 0.63, 15.84], [6.46, 0.39, 17.22], [2.15, 0.12, 18.64], [5.02, -0.13, 20.03], [0.72, -0.4, 21.46], [3.58, -0.65, 22.84], [5.72, 3.32, 2.95], [2.87, 3.58, 4.33], [7.17, 3.84, 5.75], [4.3, 4.1, 7.16], [8.6, 4.36, 8.56], [5.75, 4.62, 9.96], [2.86, 4.91, 11.35], [7.07, 5.05, 12.9], [2.86, 4.91, 14.44], [5.74, 4.62, 15.83], [8.6, 4.36, 17.23], [4.3, 4.1, 18.63], [7.17, 3.84, 20.04], [2.87, 3.58, 21.46], [5.72, 3.32, 22.84], [7.87, 7.3, 2.94], [5.02, 7.55, 4.33], [9.32, 7.82, 5.75], [6.45, 8.07, 7.15], [10.75, 8.34, 8.56], [7.91, 8.57, 9.95], [5.04, 8.83, 11.33], [9.25, 9.04, 12.9], [5.04, 8.83, 14.46], [7.91, 8.57, 15.84], [10.74, 8.34, 17.23], [6.45, 8.07, 18.64], [9.31, 7.82, 20.04], [5.02, 7.55, 21.46], [7.87, 7.3, 22.85], [3.62, 1.92, 2.46], [5.71, 0.74, 3.44], [5.74, -1.79, 3.86], [2.86, 1.02, 4.85], [2.88, -1.52, 5.27], [5.02, -2.7, 6.24], [2.16, 2.7, 6.72], [4.29, 1.53, 7.68], [4.3, -1.0, 8.13], [1.46, 1.78, 9.1], [1.47, -0.74, 9.5], [3.57, -1.92, 10.47], [5.74, -0.47, 10.92], [4.75, -1.37, 12.9], [2.65, -0.03, 12.89], [3.55, 3.19, 16.15], [5.74, -0.47, 14.88], [3.56, -1.92, 15.32], [1.47, -0.74, 16.29], [1.45, 1.78, 16.69], [4.3, -1.0, 17.66], [4.29, 1.53, 18.11], [2.16, 2.7, 19.08], [5.02, -2.7, 19.56], [2.88, -1.52, 20.52], [2.86, 1.02, 20.94], [5.74, -1.79, 21.93], [5.71, 0.74, 22.35], [3.62, 1.92, 23.33], [5.76, 5.89, 2.46], [7.86, 4.71, 3.43], [7.89, 2.18, 3.86], [5.01, 4.99, 4.85], [5.02, 2.45, 5.27], [7.16, 1.27, 6.23], [4.3, 6.68, 6.7], [6.44, 5.49, 7.65], [6.45, 2.95, 8.1], [3.58, 5.75, 9.05], [3.56, 3.19, 9.64], [5.64, 2.06, 10.52], [7.89, 3.48, 10.9], [5.05, 6.25, 11.66], [6.96, 2.55, 12.89], [4.74, 3.77, 12.91], [5.05, 6.25, 14.13], [7.89, 3.48, 14.89], [5.64, 2.05, 15.27], [3.58, 5.75, 16.74], [6.44, 2.95, 17.69], [6.44, 5.49, 18.14], [4.3, 6.68, 19.09], [7.16, 1.27, 19.56], [5.02, 2.45, 20.52], [5.0, 4.99, 20.94], [7.89, 2.18, 21.94], [7.86, 4.71, 22.36], [5.76, 5.89, 23.33], [7.91, 9.87, 2.45], [10.01, 8.69, 3.43], [10.04, 6.16, 3.86], [7.16, 8.96, 4.84], [7.17, 6.42, 5.26], [9.32, 5.24, 6.23], [6.45, 10.65, 6.7], [8.6, 9.47, 7.66], [8.62, 6.92, 8.09], [5.74, 9.73, 9.06], [5.77, 7.2, 9.49], [7.86, 6.02, 10.45], [10.13, 7.42, 10.9], [7.23, 10.23, 11.66], [9.01, 6.55, 12.89], [6.85, 7.81, 12.9], [7.23, 10.23, 14.13], [10.13, 7.42, 14.89], [7.86, 6.02, 15.34], [5.77, 7.2, 16.3], [5.74, 9.73, 16.73], [8.62, 6.92, 17.7], [8.6, 9.47, 18.13], [6.45, 10.65, 19.1], [9.31, 5.24, 19.56], [7.17, 6.42, 20.53], [7.16, 8.96, 20.95], [10.04, 6.16, 21.94], [10.01, 8.69, 22.36], [7.91, 9.87, 23.34], [2.46, 2.56, 12.89]], "top_of_the_easiest_route_A": [[2.23, -1.09, 0.0], [6.46, -0.9, 1.56], [6.46, -0.9, 24.23], [4.38, 2.89, 0.0], [8.61, 3.08, 1.56], [8.61, 3.08, 24.23], [6.52, 6.86, 0.0], [10.75, 7.05, 1.56], [10.75, 7.05, 24.23], [2.42, 1.41, 0.0], [4.62, 0.12, 0.0], [4.27, -2.28, 1.23], [1.44, 0.48, 1.99], [1.44, 0.48, 23.8], [4.27, -2.28, 24.56], [4.56, 5.38, 0.0], [6.77, 4.1, 0.0], [6.42, 1.69, 1.23], [3.59, 4.45, 1.99], [3.59, 4.45, 23.8], [6.42, 1.69, 24.56], [6.71, 9.36, 0.0], [8.92, 8.07, 0.0], [8.56, 5.66, 1.23], [5.74, 8.43, 1.99], [5.74, 8.43, 23.8], [8.56, 5.66, 24.56], [3.58, -0.64, 2.93], [0.73, -0.39, 4.32], [5.03, -0.12, 5.74], [2.17, 0.14, 7.12], [6.48, 0.43, 8.5], [3.56, 0.74, 9.88], [0.73, 0.88, 11.3], [5.0, 1.1, 12.91], [0.62, 0.89, 14.51], [3.57, 0.62, 15.9], [6.43, 0.36, 17.24], [2.13, 0.11, 18.67], [5.0, -0.14, 20.05], [0.71, -0.4, 21.47], [3.57, -0.66, 22.85], [5.73, 3.33, 2.93], [2.88, 3.59, 4.32], [7.18, 3.86, 5.73], [4.32, 4.12, 7.12], [8.61, 4.38, 8.54], [5.79, 4.61, 9.93], [2.94, 4.79, 11.45], [7.08, 5.05, 12.9], [2.83, 4.8, 14.49], [5.72, 4.59, 15.85], [8.56, 4.34, 17.26], [4.28, 4.08, 18.66], [7.15, 3.83, 20.06], [2.86, 3.57, 21.47], [5.72, 3.32, 22.85], [7.88, 7.3, 2.93], [5.03, 7.56, 4.32], [9.32, 7.83, 5.74], [6.47, 8.09, 7.14], [10.78, 8.31, 8.5], [7.88, 8.61, 9.96], [5.03, 8.85, 11.34], [9.21, 8.96, 12.96], [4.99, 8.81, 14.47], [7.86, 8.57, 15.86], [10.72, 8.32, 17.26], [6.43, 8.06, 18.66], [9.3, 7.8, 20.06], [5.01, 7.54, 21.47], [7.86, 7.29, 22.85], [3.62, 1.92, 2.44], [5.71, 0.74, 3.43], [5.75, -1.78, 3.85], [2.87, 1.03, 4.83], [2.88, -1.52, 5.26], [5.03, -2.69, 6.22], [2.16, 2.73, 6.7], [4.32, 1.55, 7.58], [4.31, -1.02, 8.15], [1.42, 1.83, 9.04], [1.45, -0.76, 9.4], [2.9, 2.25, 11.71], [4.73, -1.44, 12.94], [2.9, -1.0, 11.4], [2.84, 2.15, 14.1], [5.7, -0.49, 14.89], [3.52, -1.94, 15.3], [1.45, -0.76, 16.31], [1.4, 1.77, 16.76], [4.28, -1.05, 17.72], [4.28, 1.5, 18.16], [2.13, 2.69, 19.11], [5.0, -2.72, 19.58], [2.86, -1.54, 20.54], [2.85, 1.01, 20.96], [5.73, -1.8, 21.94], [5.7, 0.73, 22.37], [3.61, 1.92, 23.35], [5.77, 5.9, 2.44], [7.86, 4.72, 3.42], [7.9, 2.19, 3.85], [5.02, 5.0, 4.82], [5.04, 2.46, 5.24], [7.18, 1.28, 6.2], [4.32, 6.69, 6.68], [6.46, 5.52, 7.64], [6.47, 2.97, 8.06], [3.62, 5.69, 9.02], [3.62, 3.24, 9.5], [5.71, 2.04, 10.47], [7.89, 3.5, 10.9], [5.06, 6.25, 11.65], [6.9, 2.55, 12.89], [4.7, 3.77, 12.98], [5.01, 6.21, 14.12], [7.85, 3.47, 14.9], [5.66, 2.02, 15.34], [3.58, 3.19, 16.32], [3.55, 5.73, 16.75], [6.43, 2.93, 17.72], [6.42, 5.48, 18.16], [4.28, 6.66, 19.11], [7.15, 1.25, 19.58], [5.01, 2.44, 20.54], [5.0, 4.98, 20.96], [7.88, 2.18, 21.94], [7.85, 4.71, 22.37], [5.76, 5.89, 23.35], [7.92, 9.87, 2.45], [10.01, 8.7, 3.43], [10.04, 6.17, 3.85], [7.17, 8.97, 4.83], [7.18, 6.44, 5.25], [9.32, 5.26, 6.22], [6.47, 10.66, 6.68], [8.65, 9.48, 7.69], [8.62, 6.96, 8.09], [5.74, 9.75, 9.04], [5.78, 7.22, 9.51], [7.89, 6.04, 10.45], [10.06, 7.57, 10.89], [7.1, 10.24, 11.76], [9.08, 6.51, 12.86], [6.86, 7.79, 12.91], [7.2, 10.24, 14.14], [10.0, 7.42, 14.91], [7.84, 6.0, 15.34], [5.74, 7.18, 16.32], [5.7, 9.72, 16.75], [8.58, 6.91, 17.73], [8.57, 9.46, 18.15], [6.43, 10.64, 19.11], [9.29, 5.22, 19.58], [7.16, 6.41, 20.54], [7.15, 8.96, 20.96], [10.03, 6.15, 21.94], [10.0, 8.68, 22.37], [7.91, 9.86, 23.35], [5.59, -0.62, 10.73]]}, "run_times": ["search for forms and paths on the learned potential PET-MAD (161 atoms): 1,427 s on 16 vCPUs (Intel Xeon).", "r²SCAN relaxations of forms, paths and saddles in the DFT code, 6 runs (161 atoms): 13 to 126 s each on one H100.", "force constants on the learned potential PET-MAD, from which DFT's optimiser starts, 5 runs (161 atoms): 46 to 312 s each on 8 vCPUs (AMD EPYC, Intel Xeon).", "search for forms and paths on the learned potential PET-MAD, 7 runs (80 to 161 atoms): 2 to 390 s each on 8 vCPUs (AMD EPYC, Intel Xeon).", "r²SCAN single point, with a search for lower electronic states, in the DFT code, 11 runs (161 to 432 atoms): 33 to 101 s each on one H100.", "PBEsol stresses of the perfect crystal, for its lattice, in the DFT code (3 atoms): 20 s on 16 vCPUs (AMD EPYC).", "PBEsol single point, with a search for lower electronic states, in the DFT code, 7 runs (161 to 432 atoms): 17 to 28 s each on one H100.", "RPBE stresses of the perfect crystal, for its lattice, in the DFT code (3 atoms): 19 s on 16 vCPUs (AMD EPYC).", "RPBE single point, with a search for lower electronic states, in the DFT code, 7 runs (161 to 432 atoms): 17 to 39 s each on one H100.", "r²SCAN single point, with a search for lower electronic states, in the DFT code (162 atoms): 27 s on one H200.", "r²SCAN relaxations of forms, paths and saddles in the DFT code, 3 runs (80 atoms): 220 to 320 s each on 8 vCPUs (AMD EPYC 9755).", "r²SCAN single point, with a search for lower electronic states, in the DFT code, 6 runs (80 to 81 atoms): 231 to 427 s each on 8 vCPUs (AMD EPYC, AMD EPYC 9755).", "PBEsol single point, with a search for lower electronic states, in the DFT code, 4 runs (80 to 81 atoms): 120 to 135 s each on 8 vCPUs (AMD EPYC, AMD EPYC 9755).", "RPBE single point, with a search for lower electronic states, in the DFT code, 4 runs (80 to 81 atoms): 118 to 150 s each on 8 vCPUs (AMD EPYC, AMD EPYC 9755, Intel Xeon).", "r²SCAN relaxation (80 atoms): 73 s on 8 vCPUs (AMD EPYC 9755).", "rev-vdW-DF2 stresses of the perfect crystal, for its lattice, in the DFT code (3 atoms): 36 s on 16 vCPUs (Intel Xeon).", "rev-vdW-DF2 single point, with a search for lower electronic states, in the DFT code, 2 runs (80 to 81 atoms): 190 to 227 s each on 8 vCPUs (AMD EPYC 9755, Intel Xeon).", "r²SCAN relaxation (431 atoms): 18 s on one H100.", "rev-vdW-DF2 single point, with a search for lower electronic states, in the DFT code, 2 runs (431 to 432 atoms): 26 to 33 s each on one H100."]}